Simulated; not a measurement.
{"film": "amorphous Ga₂O₃", "defect": "one added O", "series": "Added O atoms in amorphous Ga₂O₃, from site to site", "method": "Plane-wave PAW DFT in our DFT code, at the one k-point (¼, ¼, ¼) and at the film's own fixed lattice. r²SCAN found the structures, with the middle of a smooth cutoff at 330 eV in the searches and then at 540 eV. HSE06, DD-PBE0 and HISS are single points at those structures, at 510 eV. DD-PBE0 has 1/ε∞ = 0.307 of exact exchange, by the film's calculated ε∞, and HISS is a double range-separated hybrid. An even number of electrons was relaxed without spin, and then tested for a lower magnetic state in r²SCAN, but in the hybrids only at a peroxide's saddles with a narrow gap. \"HSE06, relaxed\" is no single point, but has each structure converged again in HSE06. At each charge DFT relaxed starting structures about the site. Where a first round of those gave a form of the wanted sort, with an even number of electrons, a learned potential proposed more. The lowest form of that sort was taken, which needn't be the lowest in the cell. Where hops were searched, it then settled, step by step, into any lower minimum that it reaches with its charge kept, either over less than 0.2 eV or, if that minimum is no hop away, by a way no higher than its lowest hop. The film wasn't annealed about it. At −2 the added O is an oxide ion like the rest, and is taken to be the one that is left over when all O are matched to the perfect film's sites by the least movement. At 0 two O are bonded, as a peroxide. The first starts lay within about 3.5 Å of the chosen O, and were followed wherever they relaxed to. The charge −1, which has one hole within 4.2 Å of the added O, was searched from their forms. A single hole counts as trapped if two atoms have at least 0.45 of its spin in r²SCAN, by Hirshfeld's moments. r²SCAN tends to spread a hole, and to distort the film too little about it. It may find none where a hybrid would, and the hybrids' single points may bind one too weakly. That, or a missed form, would make the correlation energy U too low. So a hole was also relaxed in HSE06 directly, with the metals pushed back from one O near the defect, and the spin set there. It began from r²SCAN's lowest minimum, or from the form with no hole, and r²SCAN's starts may include its result. In \"HSE06, relaxed\", levels and comparisons between sites take the lower of the two forms, unless that hole went over 4.2 Å away. Where it's over 0.1 eV the lower, those comparisons leave out the other methods' values that involve this charge, as a film's means always do. They leave out those values in every method where HSE06's hole didn't stay at the defect, and r²SCAN's lies over 0.2 eV above one that spread or went elsewhere. A hop moves the defect by over 1.5 Å, or changes which anions are bonded to each other. It keeps its charge all the way, and in r²SCAN has a barrier back of at least 0.15 eV. Ways on which the charge leaves for a band weren't aimed at, and don't count. An oxide ion often moves by pushing on the next, so any O within 3 Å of it may make that move. But where the spare's own place moves no more than 1.5 Å, it's called a rearrangement, and isn't ranked among the ion's hops. A peroxide's paths were searched without spin, so a lower one on which its two holes part would be missed. A hop's barrier is r²SCAN's highest saddle over the start, with no zero-point energy or correction for images. Where it has several, those within 0.1 eV of that one were tested too, and some lower ones, as where its prefactor is large. So was every saddle at which a peroxide's bond is over 1.6 Å long, or shared with a third O, as the hybrids raise those. Its rate adds the waiting time over any of them that lengthens the wait by a quarter or more in some method. An untested one may still be the slowest. A rate is along that one way, and counts no time in any minimum but the start. A hop's end may fall further. A single hop may be undone, so these aren't the activation energies of diffusion. Climbing-image nudged elastic bands (NEBs) ran towards the likeliest neighbouring minima. A saddle was sought at each hump, and any that converged was relaxed down both sides, until saddles, or NEBs with no hump, joined the two ends, or a few rounds had run. The lowest hops found are given, with each sort of end in turn. Rates are from harmonic transition-state theory with quantum modes and no thermal expansion, times Skodje and Truhlar's tunnelling factor for a parabolic barrier. A prefactor is one saddle's rate divided by exp(−barrier/kT), so it includes the zero-point energy, which the barrier leaves out. Every method's rate has r²SCAN's prefactor, in which any other mode within 15 cm⁻¹ of zero counts as 15. The modes are the whole cell's, at the lower cutoff. Structures and charges are r²SCAN's. A way that was still unjoined after a few rounds of NEBs was dropped, unless those put it under every joined hop, in which case more were run. In, Ga and Zn count as bonded to O, F or N within 2.65, 2.35 and 2.5 Å, and to Cl within 0.35 more. Two anions are bonded within 2.1 Å, or 2.3 with Cl. A metal's count of O leaves out an added O₂. Its bond to O is broken or made if it passes that length by 0.15 Å on both sides.", "film's_making": "The film is modelled by 8 cubic, periodic and stoichiometric cells of 180 atoms, with no surface and no hydrogen of their own. A learned potential cooled each from a melt, at 10 K/ps from 1,900 to 700 K, at no pressure. r²SCAN relaxed the cells to zero pressure, though a cube keeps a shear stress of about 1 GPa, and aged them: it put a vacancy (neutral, and +2) or a proton at each O, or a hydride beside each metal atom, relaxed, undid that and relaxed again, and kept any form that was over 0.04 eV lower with no O–O or metal–metal bond. A wider search can still find lower ones. A sputtered or ALD film isn't made so, and its structure may differ.", "known_errors": "At 14 sites of seven such defects in two compositions, r²SCAN's search was repeated with about twice the starts and paths. Two, of F and Cl in an O's place, found lower starts and hadn't ended. Of the others' 14 lowest barriers, eight stayed within 0.05 eV, and six fell, by 3 to 23%, so a lower hop is often missed. Converged again in cells four times as large, in r²SCAN at the lower cutoff, 13 barriers moved by 0.06 eV (root mean square; 4% of their mean), and one of them by about 20%. Another, which moves 26 atoms, didn't converge there. At the same structures, 94 r²SCAN barriers, none of them O₂'s, differed in VASP by 0.05 eV (root mean square; 4% of their mean), and the oxide ion's by 9%. Against the RPA at the same structures, 131 barriers of F, Cl, N₂ and the oxide ion differed by 8% in r²SCAN, 4% in HSE06, 5% in DD-PBE0 and 14% in HISS (root mean squares, over their mean of 1.3 eV). But 31 of a peroxide were on average 5% under the RPA's in r²SCAN, and 28% over it in HSE06, 33% in DD-PBE0 and 55% in HISS. These defects' prefactors weren't tested, and nor was the harmonic approximation.", "lab_check": "We know of no measured barrier or rate that is surely this defect's, so these values are unchecked.", "cell": {"atoms": "Ga72 O108", "side_Å": 12.96, "film's_density_g/cm³": 5.26}, "site": "cell 8, site 156, an O that was chosen at random, apart from its cell's others", "charges": [{"charge": "−2", "start": {"it_is": "an oxide ion", "its_anions": [{"atom": "O", "its_metals_(and_how_many_O_each_has)": "Ga at 1.85 Å (4 O), Ga at 1.91 Å (4 O), Ga at 1.94 Å (5 O)", "Bader_charge_e": -1.32}]}, "other_charges'_lowest_forms,_with_electrons_at_the_conduction_edge": {"0": {"away_Å": 2.2, "over_this_start,_with_that_move_but_no_barrier_eV": {"r²SCAN": 3.41, "HSE06": 3.83, "DD-PBE0": 4.92, "HISS": 4.73, "HSE06, relaxed": 3.86}}, "−1": {"away_Å": 1.2, "over_this_start,_with_that_move_but_no_barrier_eV": {"r²SCAN": 2.01, "HSE06": 2.35, "DD-PBE0": 2.87, "HISS": 2.82, "HSE06, relaxed": 2.35}}}, "search": "22 relaxations at neighbouring places, 13 NEBs and 11 saddles, some of which may be the same", "hops": [{"hop": "the spare oxide ion moves on", "the_spare's_place_moves,_whichever_O_takes_it,_by_Å": 4.07, "saddles_on_the_way": 1, "film's_change": {"furthest_move": "O by 1.70 Å", "move_over_0.5_Å": "7 O and 2 Ga", "bonds_broken": "5 Ga–O", "bonds_made": "6 Ga–O"}, "saddle": {"its_unstable_mode_moves_most": "O", "moving_O's_metals": "Ga at 1.86 Å (5 O), Ga at 1.88 Å (5 O), Ga at 2.15 Å (5 O)", "atoms_within_3.5_Å_of_the_moving_O_xyz": "O 0.00 0.00 0.00; Ga 0.33 0.23 -1.82; Ga -0.33 1.07 1.51; Ga 2.03 -0.48 0.54; Ga -0.32 -1.90 1.47; O -1.56 -0.51 1.89; O 1.21 -2.18 0.44; O 1.36 0.22 2.16; O 2.35 0.32 -1.03; O -1.34 1.08 -2.10; O -0.67 2.65 0.49; O 0.01 -1.35 -2.76; Ga -3.01 -0.54 0.62; Ga -1.94 2.40 -0.84; O -2.65 -1.95 -0.46; O -3.21 1.13 -0.16", "imaginary_wavenumber_cm⁻¹": 69}, "end": {"it_is": "an oxide ion", "its_anions": [{"atom": "O", "its_metals_(and_how_many_O_each_has)": "Ga at 1.86 Å (5 O), Ga at 1.89 Å (5 O), Ga at 2.02 Å (5 O)", "Bader_charge_e": -1.31}]}, "end_over_the_start_eV": {"r²SCAN": 0.23, "HSE06": 0.23, "DD-PBE0": 0.22, "HISS": 0.25, "HSE06, relaxed": 0.22}, "barrier_eV": {"r²SCAN": 0.87, "HSE06": 0.85, "DD-PBE0": 0.84, "HISS": 0.89, "HSE06, relaxed": 0.85}, "barrier's_range_across_methods": {"eV": 0.05, "percent_of_their_mean": 6}, "zero-point_change_eV": 0.01, "rates": {"100 °C": {"prefactor_THz": 3.3, "log10_of_the_rate_per_second": {"r²SCAN": 0.7, "HSE06": 1.0, "DD-PBE0": 1.2, "HISS": 0.5, "HSE06, relaxed": 1.0}, "range_in_decades": 0.7}, "250 °C": {"prefactor_THz": 3.6, "log10_of_the_rate_per_second": {"r²SCAN": 4.1, "HSE06": 4.3, "DD-PBE0": 4.5, "HISS": 4.0, "HSE06, relaxed": 4.4}, "range_in_decades": 0.5}, "400 °C": {"prefactor_THz": 3.8, "log10_of_the_rate_per_second": {"r²SCAN": 6.0, "HSE06": 6.2, "DD-PBE0": 6.3, "HISS": 5.9, "HSE06, relaxed": 6.2}, "range_in_decades": 0.4}}}, {"hop": "the spare oxide ion moves on", "the_spare's_place_moves,_whichever_O_takes_it,_by_Å": 6.1, "saddles_on_the_way": 1, "film's_change": {"furthest_move": "O by 2.09 Å", "move_over_0.5_Å": "6 O and 2 Ga", "bonds_broken": "6 Ga–O", "bonds_made": "6 Ga–O"}, "saddle": {"its_unstable_mode_moves_most": "O", "moving_O's_metals": "Ga at 1.81 Å (4 O), Ga at 1.89 Å (5 O)", "atoms_within_3.5_Å_of_the_moving_O_xyz": "O 0.00 0.00 0.00; Ga -0.93 0.17 -1.54; Ga 1.88 -0.08 0.19; Ga -1.24 1.90 0.92; O -1.68 1.74 -0.86; O 1.79 1.87 -0.41; O 2.18 -1.85 -0.29; O 2.43 0.12 1.96; O -0.08 1.17 -2.93; O -1.26 1.22 2.64; Ga 1.20 2.21 -2.16; O -1.73 -0.95 -2.74", "imaginary_wavenumber_cm⁻¹": 58}, "end": {"it_is": "an oxide ion", "its_anions": [{"atom": "O", "its_metals_(and_how_many_O_each_has)": "Ga at 1.89 Å (5 O), Ga at 1.89 Å (4 O), Ga at 1.99 Å (5 O)", "Bader_charge_e": -1.3}]}, "end_over_the_start_eV": {"r²SCAN": 0.73, "HSE06": 0.75, "DD-PBE0": 0.8, "HISS": 0.91, "HSE06, relaxed": 0.74}, "barrier_eV": {"r²SCAN": 1.35, "HSE06": 1.37, "DD-PBE0": 1.41, "HISS": 1.52, "HSE06, relaxed": 1.37}, "barrier's_range_across_methods": {"eV": 0.17, "percent_of_their_mean": 12}, "zero-point_change_eV": -0.02, "rates": {"100 °C": {"prefactor_THz": 24.0, "log10_of_the_rate_per_second": {"r²SCAN": -4.9, "HSE06": -5.2, "DD-PBE0": -5.7, "HISS": -7.1, "HSE06, relaxed": -5.1}, "range_in_decades": 2.2}, "250 °C": {"prefactor_THz": 24.0, "log10_of_the_rate_per_second": {"r²SCAN": 0.4, "HSE06": 0.2, "DD-PBE0": -0.2, "HISS": -1.2, "HSE06, relaxed": 0.2}, "range_in_decades": 1.6}, "400 °C": {"prefactor_THz": 24.0, "log10_of_the_rate_per_second": {"r²SCAN": 3.3, "HSE06": 3.1, "DD-PBE0": 2.8, "HISS": 2.0, "HSE06, relaxed": 3.1}, "range_in_decades": 1.2}}}], "barriers_of_the_other_hops_that_were_found,_in_r²SCAN_at_the_lower_cutoff_eV": [2.18]}, {"charge": "0", "start": {"it_is": "a peroxide ion", "bonds": ["O–O at 1.472 Å"], "its_anions": [{"atom": "O", "its_metals_(and_how_many_O_each_has)": "Ga at 1.88 Å (4 O), Ga at 2.08 Å (5 O)", "Bader_charge_e": -0.72}, {"atom": "O", "its_metals_(and_how_many_O_each_has)": "Ga at 1.88 Å (5 O), Ga at 2.01 Å (5 O)", "Bader_charge_e": -0.71}]}, "other_charges'_lowest_forms,_with_electrons_at_the_conduction_edge": {"−1": {"away_Å": 1.0, "over_this_start,_with_that_move_but_no_barrier_eV": {"r²SCAN": -1.4, "HSE06": -1.48, "DD-PBE0": -2.05, "HISS": -1.91, "HSE06, relaxed": -1.5}}, "−2": {"away_Å": 2.2, "over_this_start,_with_that_move_but_no_barrier_eV": {"r²SCAN": -3.41, "HSE06": -3.83, "DD-PBE0": -4.92, "HISS": -4.73, "HSE06, relaxed": -3.86}}}, "search": "36 relaxations at neighbouring places, 16 NEBs and 14 saddles, some of which may be the same", "hops": [{"hop": "the O–O bond passes to another pair of O", "saddles_on_the_way": 1, "film's_change": {"furthest_move": "O by 1.42 Å", "move_over_0.5_Å": "2 O", "bonds_broken": "1 Ga–O", "bonds_made": "1 Ga–O"}, "saddle": {"its_unstable_mode_moves_most": "O", "bonds": ["O–O at 1.914 Å", "O–O at 1.894 Å"], "its_anions": [{"atom": "O", "its_metals_(and_how_many_O_each_has)": "Ga at 1.96 Å (5 O), Ga at 2.05 Å (5 O)", "Bader_charge_e": -0.69}, {"atom": "O", "its_metals_(and_how_many_O_each_has)": "Ga at 1.86 Å (5 O), Ga at 1.96 Å (5 O), Ga at 2.21 Å (5 O)", "Bader_charge_e": -1.05}, {"atom": "O", "its_metals_(and_how_many_O_each_has)": "Ga at 1.84 Å (5 O), Ga at 2.01 Å (5 O), Ga at 2.09 Å (5 O)", "Bader_charge_e": -1.05}], "moving_O's_metals": "Ga at 1.96 Å (5 O), Ga at 2.05 Å (5 O)", "atoms_within_3.5_Å_of_the_moving_O_xyz": "O 0.00 0.00 0.00; O 1.42 -1.08 -0.63; O -1.43 1.06 0.71; Ga -0.67 -0.38 1.80; Ga -0.38 -1.10 -1.68; Ga 2.09 0.51 -1.66; O -2.09 -0.42 -1.80; O 0.83 -1.47 2.23; O 0.72 -0.11 -2.77; Ga 1.77 -2.27 0.73; Ga -2.77 0.92 -0.58; O 1.09 1.57 2.31; O -1.84 -1.87 1.58; O 2.01 2.17 -0.86; Ga 1.46 2.60 0.85", "imaginary_wavenumber_cm⁻¹": 272}, "end": {"it_is": "a peroxide ion", "bonds": ["O–O at 1.480 Å"], "its_anions": [{"atom": "O", "its_metals_(and_how_many_O_each_has)": "Ga at 1.85 Å (5 O)", "Bader_charge_e": -0.65}, {"atom": "O", "its_metals_(and_how_many_O_each_has)": "Ga at 1.86 Å (5 O), Ga at 2.06 Å (5 O), Ga at 2.32 Å (5 O)", "Bader_charge_e": -0.77}]}, "end_over_the_start_eV": {"r²SCAN": 0.31, "HSE06": 0.31, "DD-PBE0": 0.3, "HISS": 0.27, "HSE06, relaxed": 0.31}, "barrier_eV": {"r²SCAN": 0.78, "HSE06": 1.18, "DD-PBE0": 1.32, "HISS": 1.54, "HSE06, relaxed": 1.18}, "barrier's_range_across_methods": {"eV": 0.76, "percent_of_their_mean": 64}, "zero-point_change_eV": -0.04, "rates": {"100 °C": {"prefactor_THz": 23.0, "log10_of_the_rate_per_second": {"r²SCAN": 2.9, "HSE06": -2.6, "DD-PBE0": -4.4, "HISS": -7.4, "HSE06, relaxed": -2.6}, "range_in_decades": 10.3}, "250 °C": {"prefactor_THz": 19.0, "log10_of_the_rate_per_second": {"r²SCAN": 5.8, "HSE06": 1.9, "DD-PBE0": 0.6, "HISS": -1.6, "HSE06, relaxed": 1.9}, "range_in_decades": 7.4}, "400 °C": {"prefactor_THz": 17.0, "log10_of_the_rate_per_second": {"r²SCAN": 7.4, "HSE06": 4.4, "DD-PBE0": 3.4, "HISS": 1.7, "HSE06, relaxed": 4.4}, "range_in_decades": 5.7}}}], "barriers_of_the_other_hops_that_were_found,_in_r²SCAN_at_the_lower_cutoff_eV": [1.44, 1.44, 1.55, 1.67, 2.29], "notes": ["In r²SCAN, HSE06, DD-PBE0, HISS and relaxed HSE06, another charge's lowest form lies under the top of every hop that was found, so it may sooner change its charge in a film that has free electrons. Doing so in place may take more."]}], "note_on_the_runs": "A run of rough relaxations has up to four, with the time of all and the steps of the longest.", "run_times": ["rough r²SCAN relaxations of a search, in our DFT code, 15 runs (181 atoms): 467 to 2,365 s each on 4 vCPUs (AMD EPYC, AMD EPYC 9755, Intel Xeon).", "rough r²SCAN bands, with their saddles and descents, in our DFT code, 29 runs (181 atoms): 193 to 5,313 s each on 4 vCPUs (AMD EPYC, AMD EPYC 9755, Intel Xeon).", "r²SCAN saddle search and single point, in our DFT code, 3 runs (181 atoms): 245 to 312 s each on 8 vCPUs (AMD EPYC).", "single points in HSE06, DD-PBE0, HISS, with the search for lower states, in our DFT code, 5 runs (181 atoms): 38 to 43 s each on one H100.", "HSE06 saddle search and single point, in our DFT code, 3 runs (181 atoms): 26 to 28 s each on one H100.", "r²SCAN relaxation and single point, in our DFT code, 3 runs (181 atoms): 156 to 254 s each on 8 vCPUs (AMD EPYC).", "HSE06 relaxation and single point, in our DFT code, 2 runs (181 atoms): 28 to 30 s each on one H100.", "the whole cell's rough r²SCAN force constants, by finite differences, in our DFT code, 4 runs (181 atoms): 12,267 to 23,230 s each on 4 vCPUs (AMD EPYC, AMD EPYC 9755, Intel Xeon).", "single points in HSE06, DD-PBE0, HISS, with the search for lower states, in our DFT code (181 atoms): 1,379 s on 16 vCPUs (AMD EPYC 9755).", "HSE06 relaxation and single point, in our DFT code (181 atoms): 710 s on 16 vCPUs (AMD EPYC 9755).", "the whole cell's rough r²SCAN force constants, by finite differences, in our DFT code (181 atoms): 247 s on one H100."]}